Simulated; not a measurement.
{"formula": "EuHAt", "space_group": "P4/nmm", "property": "magnetic ground state among collinear orders", "method": {"name": "r²SCAN+rVV10", "program": "dft", "known_error": "On compounds whose moments are Eu's in our tests, it told rightly whether a magnet has a net moment or is an antiferromagnet in 40 of 65, gave a net moment to 25 of the 51 antiferromagnets, and gave moments to all 6 that have no magnetic order."}, "notes": ["The moments are spins alone, and a site's is that within a sphere whose radius is about 0.4 of its atom's shortest bond.", "The values with spin–orbit coupling rest on a further run, with no atom moved and the spins started along c. All the others leave it out.", "Nearly all the compounds of At from which the hull is built are copies of like elements' compounds, so a missing competing phase is likelier than usual.", "r²SCAN can make the volume of a compound of divalent Eu 5% too small. Spin–orbit coupling, left out unless a result names it, is strong in At. In our r²SCAN tests it raised four astatides' formation energies by 0.2 eV per At atom, lowered KAtF₄'s by as much, and narrowed the astatides' gaps by up to 0.9 eV.", "r²SCAN puts europium's filled 4f states too high, so the real gap may be much wider than r²SCAN's.", "With spin–orbit coupling a gap in r²SCAN+rVV10 is usually too narrow, so it needn't be nearer the real one than the gap without."], "caution": "Some of these results are doubtful; see the notes after them.", "values": {"magnetic_order": "ferromagnetic", "kind_of_order_is_decided_in_this_method": false, "net_moment_μB_per_formula_unit": 7.0, "magnetisation_T": 1.03, "site_moments_μB": {"Eu": 6.71, "At": -0.04}, "with_spin_orbit": {"sizes_of_spin_moments_μB": {"Eu": 6.68}, "net_spin_moment_μB_per_formula_unit": 6.98}, "without_it_on_the_same_k_points": {"sizes_of_spin_moments_μB": {"Eu": 6.71}, "net_spin_moment_μB_per_formula_unit": 7.0}, "list_of_orders": [{"order": "parallel spins", "energy_meV_per_magnetic_atom": 0}, {"order": "spins opposed in none of the Eu–Eu pairs at 3.85 Å, none at 4.25 Å and all at 7.01 Å", "energy_meV_per_magnetic_atom": 0.9}, {"order": "spins opposed in 1/4 of the Eu–Eu pairs at 3.85 Å, half at 4.25 Å and 1/4 at 7.01 Å", "energy_meV_per_magnetic_atom": 3.9}, {"order": "spins opposed in half of the Eu–Eu pairs at 3.85 Å, all at 4.25 Å and half at 7.01 Å", "energy_meV_per_magnetic_atom": 6.9}, {"order": "spins opposed in all of the Eu–Eu pairs at 3.85 Å, none at 4.25 Å and none at 7.01 Å", "energy_meV_per_magnetic_atom": 13.4}]}, "structure": {"origin_choice": 2, "cell": {"a": 4.255, "c": 8.74}, "sites": [["Eu", "2c", 0.25, 0.25, 0.1376], ["H", "2a", 0.75, 0.25, 0], ["At", "2c", 0.25, 0.25, 0.6756]], "relaxed_in": "r²SCAN+rVV10", "starting_structure": "a guess, made by putting other elements into another crystal's structure, with its cell estimated from like compounds, by learned potentials and a fit to DFT's volumes"}, "ground_state": {"method": "r²SCAN+rVV10", "program": "dft", "energy_above_hull_meV_per_atom": 0}, "notes_on_the_results": {"notes": ["By their coarse meshes of k-points, the list's energies can be several meV off.", "The magnetic order is undecided, since the lowest states are too close to rank with confidence. One of them has opposed spins and no net moment, and the values are for another.", "This is the lowest state found from seven collinear starts. The list's distances and energies, per Eu, are from rougher runs with fewer k-points, on the structure relaxed from parallel spins. With the full k-points, and relaxed only where that promised a gain, the best other state lies 0.9 meV per Eu higher. The gap depends on the order: in r²SCAN+rVV10 and on the same k-points, another state, with opposed spins and no net moment, has a gap that is 0.18 eV wider. The list leaves out further states, from +7.4 up."]}}